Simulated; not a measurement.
{"series": "incorporation of an adatom, as the dopant changes (its sublattice: cation sites; crystal: InAs; face: (110); cover: none)", "what_changes": "the dopant", "about": "These values are gathered from the members' own records, and the series may have further members that aren't given here. A pair of members is compared in the methods that have both. The methods disagree on it if two put it in opposite orders, each by more than any stated margin, and it's otherwise too close to tell if one is within that margin. Signs are counted likewise. A percentage is null where the mean size is within the margin. Agreement between methods doesn't show that they're right.", "quantities": [{"quantity": "the incorporation energy, in eV", "methods_and_checks": ["Plane-wave PAW DFT on slabs in the DFT code, with no zero-point terms. A learned potential proposed the structures, r²SCAN+rVV10 converged them, and any other method is a single point on those. This sort of energy hasn't been checked against measurements. RPBE has no dispersion term, so can put a state that dispersion binds, as it does a large adsorbed molecule, far too high. The methods' agreement is therefore also counted without it."], "members": [{"member": "Al", "note": "The program warned of one of its states in HSE06-D3(BJ).", "r²SCAN+rVV10": -0.96, "HSE06-D3(BJ)": -0.93, "rev-vdW-DF2": -0.93, "RPBE": -1.0}, {"member": "Be", "r²SCAN+rVV10": -1.83, "HSE06-D3(BJ)": -1.82, "rev-vdW-DF2": -1.92, "RPBE": -1.97, "ωB97M-V": -1.52}, {"member": "Ga", "r²SCAN+rVV10": -0.44, "HSE06-D3(BJ)": -0.4, "rev-vdW-DF2": -0.4, "RPBE": -0.49}, {"member": "Mg", "note": "Its own record lists a doubt.", "r²SCAN+rVV10": -0.71, "HSE06-D3(BJ)": -0.76, "rev-vdW-DF2": -0.65, "RPBE": -0.49, "ωB97M-V": -0.8}, {"member": "Si", "r²SCAN+rVV10": -1.05, "HSE06-D3(BJ)": -1.04, "rev-vdW-DF2": -1.23, "RPBE": -1.29}, {"member": "Sn", "r²SCAN+rVV10": -0.43, "HSE06-D3(BJ)": -0.5, "rev-vdW-DF2": -0.54, "RPBE": -0.63}, {"member": "Zn", "r²SCAN+rVV10": -0.57, "HSE06-D3(BJ)": -0.52, "rev-vdW-DF2": -0.49, "RPBE": -0.48, "ωB97M-V": -0.44}], "agreement": {"margin": 0.03, "all methods but RPBE": {"on_each_member's_sign": {"agree": 7, "disagree": 0}, "on_each_pair's_order": {"agree": 19, "disagree": 1, "too_close_to_tell": 1}}, "all methods": {"on_each_member's_sign": {"agree": 7, "disagree": 0}, "on_each_pair's_order": {"agree": 15, "disagree": 2, "too_close_to_tell": 4}}, "HSE06-D3(BJ) against r²SCAN+rVV10": {"on_each_member's_sign": {"agree": 7, "disagree": 0}, "on_each_pair's_order": {"agree": 19, "disagree": 0, "too_close_to_tell": 2}, "mean_difference": 0.00286, "mean_absolute_difference_as_percent_of_the_mean_size": 4.3, "mean_absolute_difference_in_changes_between_members_as_percent_of_their_mean_size": 9.6}, "rev-vdW-DF2 against r²SCAN+rVV10": {"on_each_member's_sign": {"agree": 7, "disagree": 0}, "on_each_pair's_order": {"agree": 19, "disagree": 1, "too_close_to_tell": 1}, "mean_difference": -0.0243, "mean_absolute_difference_as_percent_of_the_mean_size": 9.8, "mean_absolute_difference_in_changes_between_members_as_percent_of_their_mean_size": 21.5}, "ωB97M-V against r²SCAN+rVV10": {"on_each_member's_sign": {"agree": 3, "disagree": 0}, "on_each_pair's_order": {"agree": 3, "disagree": 0}, "mean_difference": 0.117, "mean_absolute_difference_as_percent_of_the_mean_size": 17.0, "mean_absolute_difference_in_changes_between_members_as_percent_of_their_mean_size": 31.7}, "RPBE against r²SCAN+rVV10": {"on_each_member's_sign": {"agree": 7, "disagree": 0}, "on_each_pair's_order": {"agree": 15, "disagree": 2, "too_close_to_tell": 4}, "mean_difference": -0.0514, "mean_absolute_difference_as_percent_of_the_mean_size": 16.4, "mean_absolute_difference_in_changes_between_members_as_percent_of_their_mean_size": 35.5}}}]}